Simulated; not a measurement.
{"property": "energy of slip along a plane", "host": "Cu3Au", "host_structure": "L1₂", "slip": "slip by 1/2[1 -1 0] on (1 1 1)", "condition": "+3% of normal strain", "series": ["The slip by 1/2[1 -1 0] on (1 1 1) in L1₂ Cu3Au, by normal strain"], "definition": "It's the generalised stacking-fault energy: the excess over the perfect crystal, for each unit of area, as the crystal above a plane slips on that below. Its highest value is the unstable fault energy, and isn't a dislocation's Peierls barrier. On the straight path the atoms and the cell relax only along the normal. On the free path they also relax sideways, at right angles to the vector. No atom relaxes along the vector, and the plane keeps its smallest cell, so a lower route may exist. Where the plane has unlike gaps between its layers of atoms, the curve is for one of them, which the structure shows. The strain lies along the normal, with the plane's lattice held. Every functional's energy is at r²SCAN's constant normal stress, and counts the work done against that, which is most of the strain's effect, so their agreement on it says little.", "method": "r²SCAN, with plane waves and PAW, in a leaning periodic cell of 40 atoms with no vacuum, and one slip plane in its 22 Å. The learned potential PET-MAD mapped 99 shifts, up to 0.9 Å to either side of the straight path, in the unstrained neutral crystal. Its lowest route gave the free path's starts. The plane waves faded out smoothly about a cutoff of 450 eV, with Gaussian smearing of 0.2 eV, and energies are taken to zero width. It was relaxed on 11×11×3 k-points, and its energy is on 15×15×4. The DFT code's search for lower electronic states ran on each final structure, on the coarser mesh, and included magnetic ones. PBEsol, RPBE and LDA repeated the highest points and the end as single points on r²SCAN's structures, at 360, 360 and 360 eV. The structures were scaled by 0.994 for PBEsol, 1.024 for RPBE and 0.983 for LDA, which brings the pure host to that functional's own volume. There is no spin–orbit coupling, and no vibration or temperature. Neighbours are listed out to 3.22 Å, or to 1.22 times the nearest one's distance if that is more.", "known_errors": "The energy of slip hasn't been checked against measurements. Cells half as long again moved six curves' tops by 0.3% on average. A search on a wider grid, with about four times the points, found no lower unbroken path for any of 20 curves drawn at random. The effect of strain or of carriers hasn't been checked against measurements.", "geometry_r2SCAN": {"vector_in_the_printed_cells_ang": [-1.32, 2.286, 0.0], "its_length_ang": 2.64, "gap_between_the_atomic_planes_ang": 2.22}, "straight_path": {"highest_energy_mJ_per_m2": {"r2SCAN": 376, "PBEsol": 411, "RPBE": 282, "LDA": 442}, "agreement": "The methods agree on the sign. They span 160, or 42% of their mean size.", "its_share_of_the_vector": 0.53, "steepest_slope_r2SCAN_GPa": 4.42, "curve_r2SCAN": {"share_of_the_vector": [0.1, 0.2, 0.3, 0.4, 0.5, 0.53, 0.6, 0.7, 0.8, 0.9, 1.0], "energy_mJ_per_m2": [45.6, 152, 262, 340, 374, 376, 365, 313, 228, 136, 94.1], "restoring_stress_GPa": [3.23, 4.41, 3.67, 2.13, 0.46, -0.04, -1.17, -2.67, -3.61, -2.89, 0.0], "expansion_along_the_normal_ang": [0.02, 0.08, 0.14, 0.19, 0.21, 0.21, 0.2, 0.17, 0.12, 0.06, 0.04], "shortest_distance_across_the_plane_ang": ["Cu–Cu 2.57", "Cu–Cu 2.52", "Cu–Cu 2.51", "Cu–Cu 2.51", "Cu–Cu 2.51", "Cu–Cu 2.51", "Cu–Cu 2.50", "Cu–Cu 2.50", "Cu–Cu 2.50", "Cu–Cu 2.54", "Cu–Cu 2.60"]}, "at_the_highest_point_r2SCAN": {"on_the_coarser_mesh_mJ_per_m2": 380, "nearest_inequivalent_atoms": [{"element": "Cu", "height_ang": -1.23, "neighbours_ang": "1 Cu at 2.506, 2 Au at 2.640, 4 Cu at 2.641, 1 Cu at 2.707, 1 Cu at 2.720, 1 Au at 2.731, 1 Cu at 3.078, 1 Au at 3.149", "bader_charge_e": 0.16}, {"element": "Au", "height_ang": -1.23, "neighbours_ang": "1 Cu at 2.586, 6 Cu at 2.641, 2 Cu at 2.703, 1 Cu at 2.715, 1 Au at 3.086, 1 Cu at 3.149", "bader_charge_e": -0.53}, {"element": "Cu", "height_ang": 1.14, "neighbours_ang": "1 Cu at 2.506, 2 Au at 2.640, 4 Cu at 2.641, 1 Cu at 2.707, 1 Cu at 2.720, 1 Au at 2.731, 1 Cu at 3.078, 1 Au at 3.149", "bader_charge_e": 0.16}, {"element": "Au", "height_ang": 1.14, "neighbours_ang": "1 Cu at 2.586, 6 Cu at 2.641, 2 Cu at 2.703, 1 Cu at 2.715, 1 Au at 3.086, 1 Cu at 3.149", "bader_charge_e": -0.53}, {"element": "Cu", "height_ang": 1.16, "neighbours_ang": "1 Cu at 2.506, 2 Au at 2.640, 4 Cu at 2.641, 2 Cu at 2.693, 1 Au at 2.716, 1 Cu at 3.105", "bader_charge_e": 0.15}, {"element": "Cu", "height_ang": 1.23, "neighbours_ang": "1 Au at 2.586, 1 Cu at 2.630, 5 Cu at 2.641, 2 Au at 2.642, 1 Au at 2.652", "bader_charge_e": 0.2}], "cell_ang": [[5.281, 0.0, 0.0], [2.64, 4.573, 0.0], [-0.7, -1.837, 22.416]], "atoms_ang": ["Cu 3.960 3.811 1.066", "Cu 5.281 1.524 1.066", "Cu 6.601 3.811 1.067", "Au 2.640 1.524 1.066", "Cu 3.960 0.762 3.289", "Cu 2.640 3.049 3.287", "Cu 1.320 0.762 3.289", "Au 5.281 3.049 3.286", "Cu 6.601 2.287 5.508", "Cu 2.640 0.000 5.505", "Cu 3.960 2.287 5.507", "Au 5.281 0.000 5.511", "Cu 3.960 3.811 7.743", "Cu 5.281 1.524 7.727", "Cu 6.601 3.811 7.741", "Au 2.640 1.524 7.714", "Cu 3.960 0.762 9.884", "Cu 2.640 3.049 9.962", "Cu 1.320 0.762 9.980", "Au 5.281 3.049 9.974", "Cu 5.901 3.498 12.444", "Cu 1.941 1.212 12.366", "Cu 3.261 3.498 12.348", "Au 4.581 1.212 12.354", "Cu 0.620 0.450 14.585", "Cu 4.581 2.736 14.600", "Cu 3.261 0.450 14.587", "Au 1.941 2.736 14.614", "Cu 3.261 1.974 16.820", "Cu 4.581 -0.312 16.823", "Cu 5.901 1.974 16.820", "Au 1.941 -0.312 16.817", "Cu 3.261 -1.075 19.039", "Cu 1.941 1.212 19.040", "Cu 0.620 -1.075 19.039", "Au 4.581 1.212 19.042", "Cu 0.620 0.450 21.261", "Cu 4.581 2.736 21.262", "Cu 3.261 0.450 21.261", "Au 1.941 2.736 21.261"]}}, "free_path": {"highest_energy_mJ_per_m2": {"r2SCAN": 222, "PBEsol": 227, "RPBE": 161, "LDA": 249}, "agreement": "The methods agree on the sign. They span 88, or 41% of their mean size.", "its_share_of_the_vector": 0.72, "curve_r2SCAN": {"share_of_the_vector": [0.1, 0.2, 0.3, 0.4, 0.5, 0.6, 0.7, 0.72, 0.8, 0.9, 1.0], "energy_mJ_per_m2": [41.7, 113, 147, 137, 131, 178, 221, 222, 200, 128, 81.7], "restoring_stress_GPa": [2.7, 2.26, 0.3, -0.75, 0.82, 2.22, 0.53, -0.01, -2.08, -2.93, 0.0], "expansion_along_the_normal_ang": [0.02, 0.06, 0.07, 0.06, 0.05, 0.07, 0.1, 0.1, 0.09, 0.06, 0.03], "move_to_the_side_ang": [-0.07, -0.25, -0.46, -0.64, -0.73, -0.65, -0.46, -0.42, -0.24, -0.06, 0.02], "shortest_distance_across_the_plane_ang": ["Cu–Cu 2.60", "Cu–Cu 2.59", "Cu–Cu 2.61", "Cu–Cu 2.61", "Cu–Cu 2.64", "Cu–Cu 2.58", "Cu–Cu 2.58", "Cu–Cu 2.57", "Cu–Cu 2.55", "Cu–Cu 2.55", "Cu–Cu 2.62"]}, "at_the_highest_point_r2SCAN": {"on_the_coarser_mesh_mJ_per_m2": 227, "nearest_inequivalent_atoms": [{"element": "Au", "height_ang": -1.18, "neighbours_ang": "1 Cu at 2.621, 1 Cu at 2.632, 3 Cu at 2.642, 1 Cu at 2.652, 2 Cu at 2.662, 1 Cu at 2.667, 1 Cu at 2.675, 1 Au at 2.808, 1 Cu at 3.216", "bader_charge_e": -0.52}, {"element": "Cu", "height_ang": -1.11, "neighbours_ang": "1 Cu at 2.616, 1 Au at 2.621, 2 Cu at 2.641, 1 Au at 2.661, 2 Cu at 2.667, 1 Au at 2.676, 1 Au at 2.698, 2 Cu at 2.704, 1 Cu at 3.173", "bader_charge_e": 0.2}, {"element": "Cu", "height_ang": -1.08, "neighbours_ang": "1 Cu at 2.572, 1 Cu at 2.606, 1 Cu at 2.622, 1 Au at 2.632, 2 Cu at 2.641, 1 Au at 2.652, 1 Cu at 2.674, 1 Cu at 2.721, 1 Au at 2.729, 1 Cu at 2.735, 1 Cu at 3.172", "bader_charge_e": 0.15}, {"element": "Cu", "height_ang": -1.08, "neighbours_ang": "1 Cu at 2.573, 1 Cu at 2.585, 1 Cu at 2.606, 1 Cu at 2.616, 2 Au at 2.643, 1 Cu at 2.665, 1 Cu at 2.674, 1 Au at 2.728, 2 Cu at 2.737, 1 Au at 3.215", "bader_charge_e": 0.15}, {"element": "Cu", "height_ang": 1.15, "neighbours_ang": "1 Cu at 2.573, 1 Cu at 2.608, 1 Cu at 2.622, 1 Au at 2.631, 2 Cu at 2.640, 1 Au at 2.653, 1 Cu at 2.673, 1 Cu at 2.721, 1 Au at 2.729, 1 Cu at 2.735, 1 Cu at 3.173", "bader_charge_e": 0.15}, {"element": "Cu", "height_ang": 1.15, "neighbours_ang": "1 Cu at 2.572, 1 Cu at 2.585, 1 Cu at 2.608, 1 Cu at 2.617, 2 Au at 2.643, 1 Cu at 2.664, 1 Cu at 2.673, 1 Au at 2.727, 2 Cu at 2.737, 1 Au at 3.216", "bader_charge_e": 0.15}], "cell_ang": [[5.281, 0.0, 0.0], [2.64, 4.573, 0.0], [-0.59, -1.194, 22.304]], "atoms_ang": ["Cu 3.960 3.811 1.067", "Cu 5.281 1.524 1.066", "Cu 6.600 3.811 1.067", "Au 2.640 1.524 1.064", "Cu 3.962 0.763 3.286", "Cu 2.641 3.049 3.285", "Cu 1.324 0.765 3.287", "Au 5.281 3.049 3.288", "Cu 6.605 2.289 5.512", "Cu 2.644 0.002 5.508", "Cu 3.962 2.287 5.511", "Au 5.285 0.002 5.501", "Cu 3.963 3.813 7.722", "Cu 5.284 1.526 7.717", "Cu 6.623 3.824 7.725", "Au 2.642 1.525 7.740", "Cu 3.978 0.772 9.960", "Cu 2.668 3.065 9.994", "Cu 1.314 0.758 9.996", "Au 5.318 3.070 9.892", "Cu 3.352 -0.442 12.253", "Cu 2.023 1.839 12.221", "Cu 0.736 -0.429 12.219", "Au 4.653 1.833 12.323", "Cu 0.727 1.090 14.493", "Cu 4.687 3.377 14.497", "Cu 3.347 1.079 14.490", "Au 2.048 3.378 14.474", "Cu 3.365 2.613 16.703", "Cu 4.686 0.327 16.707", "Cu 6.008 2.615 16.703", "Au 2.045 0.327 16.714", "Cu 3.368 -0.434 18.929", "Cu 2.048 1.853 18.930", "Cu 0.725 -0.435 18.927", "Au 4.689 1.854 18.927", "Cu 0.729 1.092 21.148", "Cu 4.689 3.378 21.149", "Cu 3.370 1.092 21.148", "Au 2.049 3.378 21.151"]}}, "energy_at_the_straight_path's_end_mJ_per_m2": {"r2SCAN": 94.1, "PBEsol": 94.2, "RPBE": 63.7, "LDA": 108}, "perfect_crystal_r2SCAN": {"space_group": "Pm-3m (221)", "unstrained_cell_to_which_the_indices_refer": {"a_ang": 3.734, "b_ang": 3.734, "c_ang": 3.734, "alpha": 90.0, "beta": 90.0, "gamma": 90.0}, "bulk_modulus_at_fixed_shape_and_sites_GPa": 161, "stress_xx_yy_zz_GPa_tension_positive": [3.0, 3.0, 6.8], "atoms": [{"element": "Cu", "neighbours_ang": "2 Au at 2.640, 4 Cu at 2.640, 2 Au at 2.693, 4 Cu at 2.693", "bader_charge_e": 0.19}, {"element": "Au", "neighbours_ang": "6 Cu at 2.640, 6 Cu at 2.693", "bader_charge_e": -0.58}]}, "run_times": ["r²SCAN relaxation of the perfect crystal, in the DFT code (4 atoms): 24 s on 8 vCPUs (AMD EPYC).", "a search of paths of slip on the learned potential PET-MAD (24 atoms): 31 s on 16 vCPUs (AMD EPYC).", "r²SCAN single points of the perfect crystal, in the DFT code (40 atoms): 956 s on 8 vCPUs (AMD EPYC 9755).", "r²SCAN relaxations and single points along a slip, in the DFT code, 11 runs (40 atoms): 1,149 to 3,793 s each on 16 vCPUs (AMD EPYC 9755).", "r²SCAN relaxations and single points along a slip, in the DFT code, 12 runs (40 atoms): 62 to 87 s each on one H100.", "PBEsol search for the perfect crystal's volume, in the DFT code (4 atoms): 5 s on 8 vCPUs (AMD EPYC).", "PBEsol single points on r²SCAN's structures, in the DFT code (40 atoms): 58 s on one H100.", "RPBE search for the perfect crystal's volume, in the DFT code (4 atoms): 9 s on 8 vCPUs (AMD EPYC).", "RPBE single points on r²SCAN's structures, in the DFT code (40 atoms): 2,845 s on 16 vCPUs (AMD EPYC 9755).", "LDA search for the perfect crystal's volume, in the DFT code (4 atoms): 6 s on 8 vCPUs (AMD EPYC).", "LDA single points on r²SCAN's structures, in the DFT code (40 atoms): 62 s on one H100."]}